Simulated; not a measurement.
{"formula": "MgSe2O7", "space_group": "P-1", "property": "Bader charges", "method": {"name": "r²SCAN, with Bader's analysis of the density", "program": "our DFT code", "known_error": "In our tests on over 100 crystals, our DFT code's and VASP's mean charges of an element differed by 0.01 e in the median, and by about 0.3 e at most, in perchlorates, where our DFT code's match a calculation with all the electrons."}, "notes": ["Sites are numbered by element in the order of the structure's list, and are given only where an element's atoms differ by 0.05 e or more.", "A Bader charge is not an oxidation state: in a salt it's usually smaller, and in an alloy it also counts how the atoms share the space.", "Our own script averages the atoms' charges, and gives any maximum of the density on a bond between two like atoms of a non-metal or metalloid to those atoms.", "The remaining notes are on the crystal's structure and ground state.", "The gap in r²SCAN is typically 20 to 30% too narrow, by our tests."], "values": {"mean_charges_e": {"Mg": 1.79, "Se": 2.98, "O": -1.11}, "charges_of_unlike_sites_e": {"O1": -1.14, "O2": -1.11, "O3": -1.11, "O4": -1.01, "O5": -1.14, "O6": -1.12, "O7": -1.12}, "mean_basin_volumes_Å3": {"Mg": 4.7, "Se": 8.5, "O": 16.9}}, "structure": {"cell": {"a": 5.083, "b": 7.371, "c": 8.407, "alpha": 92.03, "beta": 93.56, "gamma": 106.75}, "sites": [["Mg", "1a", 0, 0, 0], ["Mg", "1h", 0.5, 0.5, 0.5], ["Se", "2i", 0.0346, 0.6481, 0.2687], ["Se", "2i", 0.3753, 0.7555, 0.8112], ["O", "2i", 0.1179, 0.8316, 0.1636], ["O", "2i", 0.1318, 0.3302, 0.5775], ["O", "2i", 0.1567, 0.876, 0.8171], ["O", "2i", 0.2, 0.5211, 0.8691], ["O", "2i", 0.2925, 0.5649, 0.3031], ["O", "2i", 0.3801, 0.193, 0.0484], ["O", "2i", 0.4604, 0.7313, 0.6313]], "relaxed_in": "r²SCAN", "starting_structure": "a guess, made by putting other elements into another crystal's structure, and relaxing or resizing it with learned potentials"}, "ground_state": {"method": "r²SCAN", "program": "our DFT code", "energy_above_hull_meV_per_atom": 17, "magnetic_order": "none"}, "notes_on_the_results": {"notes": ["The basins leave out 7% of the cell, where the density is under 0.001 electrons per bohr³."]}, "run_times": {"this_property": ["Our DFT code, r²SCAN single point with Bader charges (20 atoms, 150 k-points): 18 s on 16 vCPUs (AMD EPYC)."]}}